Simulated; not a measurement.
{"formula": "Y5Sn3S", "space_group": "P6_3/mcm", "property": "Bader charges", "method": {"name": "r²SCAN, with Bader's analysis of the density", "program": "our DFT code", "known_error": "In our tests on over 100 crystals, our DFT code's and VASP's mean charges of an element differed by 0.01 e in the median, and by about 0.3 e at most, in perchlorates, where our DFT code's match a calculation with all the electrons."}, "notes": ["Sites are numbered by element in the order of the structure's list, and are given only where an element's atoms differ by 0.05 e or more.", "A Bader charge is not an oxidation state: in a salt it's usually smaller, and in an alloy it also counts how the atoms share the space.", "Our own script averages the atoms' charges, and gives any maximum of the density on a bond between two like atoms of a non-metal or metalloid to those atoms.", "Electrons between the atoms, as in an electride, count as an atom's unless the density has a maximum there.", "The values leave out spin–orbit coupling."], "values": {"mean_charges_e": {"Y": 1.58, "Sn": -2.11, "S": -1.56}, "charges_of_unlike_sites_e": {"Y1": 1.46, "Y2": 1.66}, "mean_basin_volumes_Å3": {"Y": 17.4, "Sn": 41.4, "S": 24.4}}, "structure": {"cell": {"a": 9.025, "c": 6.686}, "sites": [["Y", "4d", "1/3", "2/3", 0], ["Y", "6g", 0.2445, 0, 0.25], ["Sn", "6g", 0.6023, 0, 0.25], ["S", "2b", 0, 0, 0]], "relaxed_in": "r²SCAN", "starting_structure": "a guess, made by putting other elements into another crystal's structure, and relaxing or resizing it with learned potentials"}, "ground_state": {"method": "r²SCAN", "program": "our DFT code", "energy_above_hull_meV_per_atom": 0, "magnetic_order": "none"}, "run_times": {"this_property": ["Our DFT code, r²SCAN single point with Bader charges (18 atoms, 288 k-points): 14 s on 16 vCPUs (AMD EPYC)."]}}